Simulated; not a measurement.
{"series": "added HF, on AlN(0001), with NH₂ on three in four of the top Al atoms and NH₃ on the rest", "what_changes": "the coverage", "about": "These values are gathered from the members' own records, and the series may have further members that aren't given here. A pair of members is compared in the methods that have both. The methods disagree on it if two put it in opposite orders, each by more than any stated margin, and it's otherwise too close to tell if one is within that margin. Signs are counted likewise. A percentage is null where the mean size is within the margin. Agreement between methods doesn't show that they're right.", "quantities": [{"quantity": "the mean energy of HF(g) → HF(surface, split or whole), in eV", "methods_and_checks": ["r²SCAN+rVV10, on the lowest structures that a search on learned potentials and DFT's relaxations found. A mean or a change counts from the starting surface. RPBE, rev-vdW-DF2 and HSE06 are single points on the r²SCAN+rVV10 structures and lattice, and of those only rev-vdW-DF2 has dispersion. The cell keeps the untreated lattice, so a modified layer can be strained. Energies have no zero-point, thermal or spin–orbit terms, and none is a barrier. These values haven't been checked against measurements."], "members": [{"member": "1.0 per nm², or 1/12 for each (1×1) cell of the unreconstructed face", "note": "The added atoms lie on the surface, and break none of its back bonds. Still whole: 0 of the 1 HF. Formed, and still on the surface: 1 NH₃.", "r²SCAN+rVV10": -2.03, "RPBE": -1.92, "rev-vdW-DF2": -1.93, "HSE06": -1.88}, {"member": "2.0 per nm², or 1/6 for each (1×1) cell of the unreconstructed face", "note": "The added atoms lie on the surface, and break none of its back bonds. Still whole: 0 of the 2 HF. Formed, and still on the surface: 2 NH₃.", "r²SCAN+rVV10": -2.02, "RPBE": -1.91, "rev-vdW-DF2": -1.92, "HSE06": -1.89}, {"member": "4.0 per nm², or 1/3 for each (1×1) cell of the unreconstructed face", "note": "The added atoms lie on the surface, and break none of its back bonds. Still whole: 0 of the 4 HF. Formed, and still on the surface: 4 NH₃.", "r²SCAN+rVV10": -1.98, "RPBE": -1.87, "rev-vdW-DF2": -1.89, "HSE06": -1.85}, {"member": "6.0 per nm², or 1/2 for each (1×1) cell of the unreconstructed face", "note": "Back bonds broken in the cell: 3. Added atoms that lie beneath a neighbour, other than H on N, O or a halogen: 0. Atoms other than H, N, O, S and halogens that lie over 1.2 Å from the starting places that they best match: 1 Al (up to 4.8 Å; 1 lifted by over 1.5 Å, and at most 3.1). Still whole: 0 of the 6 HF. New bonds to the starting surface's terminal groups aren't counted, though those can take part. Formed, and still on the surface: 4 NH₃.", "r²SCAN+rVV10": -1.94, "RPBE": -1.69, "rev-vdW-DF2": -1.8, "HSE06": -1.76}, {"member": "8.0 per nm², or 2/3 for each (1×1) cell of the unreconstructed face", "note": "Back bonds broken in the cell: 3. Added atoms that lie beneath a neighbour, other than H on N, O or a halogen: 0. Atoms other than H, N, O, S and halogens that lie over 1.2 Å from the starting places that they best match: 1 Al (up to 4.8 Å; 1 lifted by over 1.5 Å, and at most 3.1). Still whole: 0 of the 8 HF. New bonds to the starting surface's terminal groups aren't counted, though those can take part. Formed, and still on the surface: 6 NH₃.", "r²SCAN+rVV10": -1.93, "RPBE": -1.71, "rev-vdW-DF2": -1.81, "HSE06": -1.77}], "agreement": {"margin": 0.03, "all methods": {"on_each_member's_sign": {"agree": 5, "disagree": 0}, "on_each_pair's_order": {"agree": 6, "disagree": 0, "too_close_to_tell": 4}}, "RPBE against r²SCAN+rVV10": {"on_each_member's_sign": {"agree": 5, "disagree": 0}, "on_each_pair's_order": {"agree": 8, "disagree": 0, "too_close_to_tell": 2}, "mean_difference": 0.16, "mean_absolute_difference_as_percent_of_the_mean_size": 8.1, "mean_absolute_difference_in_changes_between_members_as_percent_of_their_mean_size": 139.3}, "rev-vdW-DF2 against r²SCAN+rVV10": {"on_each_member's_sign": {"agree": 5, "disagree": 0}, "on_each_pair's_order": {"agree": 7, "disagree": 0, "too_close_to_tell": 3}, "mean_difference": 0.11, "mean_absolute_difference_as_percent_of_the_mean_size": 5.6, "mean_absolute_difference_in_changes_between_members_as_percent_of_their_mean_size": 42.9}, "HSE06 against r²SCAN+rVV10": {"on_each_member's_sign": {"agree": 5, "disagree": 0}, "on_each_pair's_order": {"agree": 7, "disagree": 0, "too_close_to_tell": 3}, "mean_difference": 0.15, "mean_absolute_difference_as_percent_of_the_mean_size": 7.6, "mean_absolute_difference_in_changes_between_members_as_percent_of_their_mean_size": 46.4}}}, {"quantity": "the rise of the vacuum level over the slab's inside, in eV", "methods_and_checks": [{"for": ["1.0 per nm², or 1/12 for each (1×1) cell of the unreconstructed face", "2.0 per nm², or 1/6 for each (1×1) cell of the unreconstructed face", "4.0 per nm², or 1/3 for each (1×1) cell of the unreconstructed face"], "about": "r²SCAN+rVV10, on the lowest structures that a search on learned potentials and DFT's relaxations found. A mean or a change counts from the starting surface. RPBE, rev-vdW-DF2 and HSE06 are single points on the r²SCAN+rVV10 structures and lattice, and of those only rev-vdW-DF2 has dispersion. The cell keeps the untreated lattice, so a modified layer can be strained. Energies have no zero-point, thermal or spin–orbit terms, and none is a barrier. These values haven't been checked against measurements."}, {"for": ["6.0 per nm², or 1/2 for each (1×1) cell of the unreconstructed face", "8.0 per nm², or 2/3 for each (1×1) cell of the unreconstructed face"], "about": "r²SCAN+rVV10, on the lowest structures that a search on learned potentials and DFT's relaxations found. A mean or a change counts from the starting surface. RPBE, rev-vdW-DF2 and HSE06 are single points on the r²SCAN+rVV10 structures and lattice, and of those only rev-vdW-DF2 has dispersion. The cell keeps the untreated lattice, so a modified layer can be strained. Energies have no zero-point, thermal or spin–orbit terms, and none is a barrier. These values haven't been checked against measurements. A rebuilt layer's shift of levels depends on the structure that its search ended in, which all the methods share. In 76 such layers a second search moved it by a mean 22% (0.24 eV) in r²SCAN+rVV10, and by up to 2 eV, with a change of sign. It moved 78 plain overlayers' shifts by a mean 4%, and seven of those by 0.05 to 0.5 eV."}], "members": [{"member": "1.0 per nm², or 1/12 for each (1×1) cell of the unreconstructed face", "r²SCAN+rVV10": 0.05, "RPBE": 0.05, "rev-vdW-DF2": 0.04, "HSE06": 0.07}, {"member": "2.0 per nm², or 1/6 for each (1×1) cell of the unreconstructed face", "r²SCAN+rVV10": 0.24, "RPBE": 0.24, "rev-vdW-DF2": 0.23, "HSE06": 0.27}, {"member": "4.0 per nm², or 1/3 for each (1×1) cell of the unreconstructed face", "r²SCAN+rVV10": 0.14, "RPBE": 0.14, "rev-vdW-DF2": 0.11, "HSE06": 0.19}, {"member": "6.0 per nm², or 1/2 for each (1×1) cell of the unreconstructed face", "r²SCAN+rVV10": -0.13, "RPBE": -0.13, "rev-vdW-DF2": -0.13, "HSE06": -0.08}, {"member": "8.0 per nm², or 2/3 for each (1×1) cell of the unreconstructed face", "r²SCAN+rVV10": 0.69, "RPBE": 0.66, "rev-vdW-DF2": 0.66, "HSE06": 0.76}], "agreement": {"margin": 0.03, "all methods": {"on_each_member's_sign": {"agree": 5, "disagree": 0}, "on_each_pair's_order": {"agree": 10, "disagree": 0}}, "RPBE against r²SCAN+rVV10": {"on_each_member's_sign": {"agree": 5, "disagree": 0}, "on_each_pair's_order": {"agree": 10, "disagree": 0}, "mean_difference": -0.006, "mean_absolute_difference_as_percent_of_the_mean_size": 2.4, "mean_absolute_difference_in_changes_between_members_as_percent_of_their_mean_size": 3.3}, "rev-vdW-DF2 against r²SCAN+rVV10": {"on_each_member's_sign": {"agree": 5, "disagree": 0}, "on_each_pair's_order": {"agree": 10, "disagree": 0}, "mean_difference": -0.016, "mean_absolute_difference_as_percent_of_the_mean_size": 6.4, "mean_absolute_difference_in_changes_between_members_as_percent_of_their_mean_size": 4.4}, "HSE06 against r²SCAN+rVV10": {"on_each_member's_sign": {"agree": 5, "disagree": 0}, "on_each_pair's_order": {"agree": 10, "disagree": 0}, "mean_difference": 0.044, "mean_absolute_difference_as_percent_of_the_mean_size": 17.6, "mean_absolute_difference_in_changes_between_members_as_percent_of_their_mean_size": 6.6}}}, {"quantity": "the energy to take off NH₃(g), in eV", "methods_and_checks": ["r²SCAN+rVV10. Each value is one local removal from the lowest structure that a search found, with ligands from within 5 Å. What stays behind was only relaxed, so a value is an upper bound, and can jump by several eV between members with the atom that was within reach and how well its hole heals. All the methods share those structures, so their agreement doesn't make such a jump a trend in etching. None has been checked against a measurement. RPBE, rev-vdW-DF2 and HSE06 are single points on the r²SCAN+rVV10 structures and lattice, and of those only rev-vdW-DF2 has dispersion. The cell keeps the untreated lattice, so a modified layer can be strained. Energies have no zero-point, thermal or spin–orbit terms, and none is a barrier."], "members": [{"member": "1.0 per nm², or 1/12 for each (1×1) cell of the unreconstructed face", "note": "Bonds cut: none. It had 3 of its 3 ligands already.", "r²SCAN+rVV10": 0.3, "RPBE": -0.01, "rev-vdW-DF2": 0.27, "HSE06": 0.12}, {"member": "2.0 per nm², or 1/6 for each (1×1) cell of the unreconstructed face", "note": "Bonds cut: none. It had 3 of its 3 ligands already.", "r²SCAN+rVV10": 0.34, "RPBE": 0.02, "rev-vdW-DF2": 0.3, "HSE06": 0.16}, {"member": "4.0 per nm², or 1/3 for each (1×1) cell of the unreconstructed face", "note": "Bonds cut: none. It had 3 of its 3 ligands already.", "r²SCAN+rVV10": 0.39, "RPBE": 0.02, "rev-vdW-DF2": 0.35, "HSE06": 0.2}, {"member": "6.0 per nm², or 1/2 for each (1×1) cell of the unreconstructed face", "note": "Bonds cut: none. It had 3 of its 3 ligands already.", "r²SCAN+rVV10": 0.54, "RPBE": 0.09, "rev-vdW-DF2": 0.48, "HSE06": 0.31}, {"member": "8.0 per nm², or 2/3 for each (1×1) cell of the unreconstructed face", "note": "Bonds cut: none. It had 3 of its 3 ligands already.", "r²SCAN+rVV10": 0.45, "RPBE": 0.09, "rev-vdW-DF2": 0.41, "HSE06": 0.24}], "agreement": {"margin": 0.03, "all methods": {"on_each_member's_sign": {"agree": 2, "disagree": 0, "too_close_to_tell": 3}, "on_each_pair's_order": {"agree": 6, "disagree": 0, "too_close_to_tell": 4}}, "RPBE against r²SCAN+rVV10": {"on_each_member's_sign": {"agree": 2, "disagree": 0, "too_close_to_tell": 3}, "on_each_pair's_order": {"agree": 6, "disagree": 0, "too_close_to_tell": 4}, "mean_difference": -0.362, "mean_absolute_difference_as_percent_of_the_mean_size": 89.6, "mean_absolute_difference_in_changes_between_members_as_percent_of_their_mean_size": 55.9}, "rev-vdW-DF2 against r²SCAN+rVV10": {"on_each_member's_sign": {"agree": 5, "disagree": 0}, "on_each_pair's_order": {"agree": 9, "disagree": 0, "too_close_to_tell": 1}, "mean_difference": -0.042, "mean_absolute_difference_as_percent_of_the_mean_size": 10.4, "mean_absolute_difference_in_changes_between_members_as_percent_of_their_mean_size": 10.2}, "HSE06 against r²SCAN+rVV10": {"on_each_member's_sign": {"agree": 5, "disagree": 0}, "on_each_pair's_order": {"agree": 10, "disagree": 0}, "mean_difference": -0.198, "mean_absolute_difference_as_percent_of_the_mean_size": 49.0, "mean_absolute_difference_in_changes_between_members_as_percent_of_their_mean_size": 22.0}}}, {"quantity": "the energy to take off AlF₃(g), in eV", "methods_and_checks": ["r²SCAN+rVV10. Each value is one local removal from the lowest structure that a search found, with ligands from within 5 Å. What stays behind was only relaxed, so a value is an upper bound, and can jump by several eV between members with the atom that was within reach and how well its hole heals. All the methods share those structures, so their agreement doesn't make such a jump a trend in etching. None has been checked against a measurement. RPBE, rev-vdW-DF2 and HSE06 are single points on the r²SCAN+rVV10 structures and lattice, and of those only rev-vdW-DF2 has dispersion. The cell keeps the untreated lattice, so a modified layer can be strained. Energies have no zero-point, thermal or spin–orbit terms, and none is a barrier."], "members": [{"member": "4.0 per nm², or 1/3 for each (1×1) cell of the unreconstructed face", "note": "Bonds cut: 4 Al–N and 3 Al–F. It had none of its 3 ligands, and took 3 from other atoms.", "r²SCAN+rVV10": 8.05, "RPBE": 6.68, "rev-vdW-DF2": 7.57, "HSE06": 7.41}, {"member": "6.0 per nm², or 1/2 for each (1×1) cell of the unreconstructed face", "note": "Bonds cut: 6 Al–N and 3 Al–F. It had none of its 3 ligands, and took 3 from other atoms.", "r²SCAN+rVV10": 4.73, "RPBE": 3.22, "rev-vdW-DF2": 4.23, "HSE06": 4.07}, {"member": "8.0 per nm², or 2/3 for each (1×1) cell of the unreconstructed face", "note": "Bonds cut: 3 Al–N and 2 Al–F. It had 1 of its 3 ligands, and took 2 from other atoms. With the rest in its lowest known form it would be 6.32 eV in r²SCAN+rVV10.", "r²SCAN+rVV10": 8.21, "RPBE": 6.53, "rev-vdW-DF2": 7.59, "HSE06": 7.45}], "agreement": {"margin": 0.03, "all methods": {"on_each_member's_sign": {"agree": 3, "disagree": 0}, "on_each_pair's_order": {"agree": 2, "disagree": 1}}, "RPBE against r²SCAN+rVV10": {"on_each_member's_sign": {"agree": 3, "disagree": 0}, "on_each_pair's_order": {"agree": 2, "disagree": 1}, "mean_difference": -1.52, "mean_absolute_difference_as_percent_of_the_mean_size": 21.7, "mean_absolute_difference_in_changes_between_members_as_percent_of_their_mean_size": 8.9}, "rev-vdW-DF2 against r²SCAN+rVV10": {"on_each_member's_sign": {"agree": 3, "disagree": 0}, "on_each_pair's_order": {"agree": 2, "disagree": 0, "too_close_to_tell": 1}, "mean_difference": -0.533, "mean_absolute_difference_as_percent_of_the_mean_size": 7.6, "mean_absolute_difference_in_changes_between_members_as_percent_of_their_mean_size": 4.0}, "HSE06 against r²SCAN+rVV10": {"on_each_member's_sign": {"agree": 3, "disagree": 0}, "on_each_pair's_order": {"agree": 3, "disagree": 0}, "mean_difference": -0.687, "mean_absolute_difference_as_percent_of_the_mean_size": 9.8, "mean_absolute_difference_in_changes_between_members_as_percent_of_their_mean_size": 3.4}}}]}